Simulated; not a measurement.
{"property": "binding of a point defect to a dislocation", "host": "W", "host_structure": "bcc", "dislocation": "1/2⟨111⟩ 71° mixed dislocation", "burgers_vector": "1/2⟨111⟩, 2.73 Å long", "line": "⟨111⟩", "glide_plane": "{110}", "defect": "Sc in place of W", "series": ["Substitutes for W, and its vacancy, at the 1/2⟨111⟩ 71° mixed dislocation in W, by defect", "Sc in place of W at the dislocations of W, by dislocation", "Substitutional Sc at the 1/2⟨111⟩ 71° mixed dislocation in bcc elements, by host"], "definition": "The defect's energy in the perfect crystal less that at its best place found at the core, each over the same cell without it, so that a positive value means attraction. The defect is defined by the atoms added and removed, and may take any shape.", "cell": "A periodic cell of 609 atoms, 8.2 Å long along the line, has two straight dislocations of opposite sign. Each lies 22 Å from the nearest other, and the cell was strained to cancel its mean normal stresses across the line, which leaves shear stresses of up to 0.9 GPa. One dislocation takes the defect.", "method": "Plane-wave PAW DFT in our DFT code, at 0 K, with no vibrations or spin–orbit coupling. Every run has a cutoff of 330 eV (the middle of its fade, and below the program's default for many elements), with our DFT code's larger frozen core for W, and Gaussian smearing of 0.25 eV. PBEsol relaxed the structures, at its own lattice. The values in r²SCAN and RPBE are single points on those, scaled to each one's own volume. Each supercell's energy follows our DFT code's search for lower electronic states, magnetic ones included. The reference is a perfect supercell of 216 atoms with the same length along the line. Forces are under 0.02 eV/Å, with the atoms over 11 Å across the line from the defect held, on a 1×1×2 k-mesh that is shifted by a quarter step. Half-shifted meshes of 2×2×8 and 3×3×8 in the two cells, run from the same moments with no new search, change PBEsol's binding by +0.02 eV, which is added to each method's value. They also decide between places within 0.08 eV.", "search": "At the core the learned potential PET-MAD made 31 relaxations, from unlike sites and from random leaps. DFT relaxed 5 structures: the lowest of those and some sites picked for their strain or bonding. The perfect crystal was searched likewise, with 1 in DFT.", "known_errors": "This kind of calculation narrowly missed its check against measurements. r²SCAN gave 9 of 13 bindings within a factor of 1.5 (median error 18%), while H in Al, N in Fe, O in Ta and Ag in Al were 36 to 70% too weak. Differences between like cases had 13 of 16 signs right, but a median error of 53%, where 50% was allowed. That covers only the hosts Al, Fe, Ni, Cu, Ag, Ta and W. In a test with embedded-atom potentials, this cell bound a vacancy 9% more strongly in W and 9% more strongly in Fe than a cell over twice as wide. In 5 DFT repeats, a line at least half as long again changed the binding by 0.015 eV (3%) on average. In 11 random cases, a search twice as wide and from another seed changed none by over 0.03 eV (3%). On nine bindings in Al, Cu, Mo and W, eight of them in smaller cells, r²SCAN in VASP differed by 0.012 eV (2%) on average, and by at most 0.035 eV (9%). On 27 in Al, Nb and Ta it differed by 0.029 eV (4%) on average, and most for Fe, whose moments differed too: by 0.12 eV (14%) in Ta, and by 0.23 eV in Nb, where our DFT code found no binding. In 58 tests of r²SCAN, PBEsol and RPBE on small cells, these settings gave forces within 0.5% of those at 600 eV with the default cores.", "binding_energy_eV": {"PBEsol": 0.71, "r²SCAN": 0.83, "RPBE": 0.76}, "agreement": "All find attraction. They span 0.12 eV, or 16% of their mean size.", "by_place": {"about": "PBEsol's binding at each unlike place that it relaxed, on the relaxations' mesh, plus the finer meshes' change of the best place's binding. So the other rows can be 0.1 eV off.", "columns": ["x from the core's middle (Å)", "y", "the clean site's volume (% over the crystal's)", "nearest atoms", "binding (eV)"], "rows": [[-1.4, 1.9, 13.0, "12 W at 2.75–3.40 Å", 0.71], [0.0, 3.9, 9.2, "14 W at 2.80–3.31 Å", 0.47], [-16.2, 0.2, -0.1, "14 W at 2.76–3.16 Å", 0.04, "between the dislocations"], [0.0, -2.7, -5.1, "14 W at 2.63–3.11 Å", -0.23], [1.1, -0.4, -2.9, "10 W at 2.49–3.08 Å", -0.39]]}, "structures_in_PBEsol": {"about": "Of the main states. Atoms are given in Å from the guest, with z along the line, and at the core y normal to {110}. The crystal's nearest neighbours are 2.73 Å apart. A Löwdin charge depends on its basis, and suits only a comparison of the two places.", "clean_core": {"atoms_unlike_the_crystal's_by_common_neighbour_analysis_in_2.73_ang_of_line": {"other": 4}}, "at_the_core": {"ang_from_the_core's_middle": 2.3, "side": "away from the extra half-plane (stretched)", "clean_site's_Voronoi_volume_percent_over_the_crystal's": 13.0, "nearest_atoms": "12 W at 2.75–3.40 Å", "ang_off_its_site": 0.18, "host_atoms_that_moved_over_0.3_bonds": 0, "Lowdin_charge_e": 0.24, "moment_added_to_the_cell_muB": 0.0, "atoms": ["Sc 0.00 0.00 0.00", "W 0.26 -2.43 -1.25", "W -0.17 0.04 2.78", "W 1.52 2.20 -0.79", "W -1.37 2.26 0.95", "W -0.17 0.00 -2.82", "W 0.25 -2.40 1.51", "W -2.11 -2.21 0.67", "W -2.96 0.13 -1.01", "W -1.35 2.21 -1.80", "W 1.47 2.13 1.97", "W 3.11 0.06 1.21", "W -2.93 0.14 1.72", "W 3.10 0.06 -1.52", "W 2.57 -2.33 -0.34", "W -2.11 -2.20 -2.06"]}, "in_the_perfect_crystal": {"nearest_atoms": "14 W at 2.77–3.15 Å", "ang_off_its_site": 0.0, "host_atoms_that_moved_over_0.3_bonds": 0, "Lowdin_charge_e": 0.16, "moment_added_to_the_cell_muB": 0.0, "atoms": ["Sc 0.00 0.00 0.00", "W -2.61 0.00 -0.92", "W 2.61 0.00 0.92", "W -1.30 2.26 0.92", "W 1.31 2.26 -0.92", "W -1.31 -2.26 0.92", "W 1.31 -2.26 -0.92", "W 0.00 0.00 2.77", "W 0.00 0.00 -2.77", "W 1.29 -2.23 1.82", "W -1.29 2.23 -1.82", "W -1.29 -2.23 -1.82", "W 1.29 2.23 1.82", "W -2.57 0.00 1.82", "W 2.57 0.00 -1.82"]}}, "run_times": ["PBEsol relaxation of the host alone in the dipole's cell, with a search for lower electronic states, in our DFT code (609 atoms): 134 s on one H200.", "a search of a defect's sites and shapes, with the learned potential PET-MAD, 2 runs (216 to 609 atoms): 76 to 188 s each on 16 vCPUs (AMD EPYC, Intel Xeon).", "PBEsol relaxation of the defect in the dipole's cell, with a search for lower electronic states, in our DFT code, 5 runs (609 atoms): 129 to 143 s each on one H100.", "PBEsol single point of the host alone in the dipole's cell, on a finer mesh, in our DFT code (609 atoms): 82 s on one H100.", "PBEsol single point of the defect in the dipole's cell, on a finer mesh, in our DFT code (609 atoms): 90 s on one H100.", "r²SCAN single point of the defect in the dipole's cell, with a search for lower electronic states, in our DFT code (609 atoms): 201 s on one H100.", "r²SCAN single point of the host alone in the dipole's cell, with a search for lower electronic states, in our DFT code (609 atoms): 190 s on one H200.", "RPBE single point of the defect in the dipole's cell, with a search for lower electronic states, in our DFT code (609 atoms): 116 s on one H100.", "RPBE single point of the host alone in the dipole's cell, with a search for lower electronic states, in our DFT code (609 atoms): 99 s on one H100.", "PBEsol relaxation of the host alone in the perfect supercell, with a search for lower electronic states, in our DFT code (216 atoms): 1,036 s on 8 vCPUs (AMD EPYC).", "PBEsol relaxation of the defect in the perfect supercell, with a search for lower electronic states, in our DFT code (216 atoms): 22 s on one H100.", "PBEsol single point of the host alone in the perfect supercell, on a finer mesh, in our DFT code (216 atoms): 25 s on one H200.", "PBEsol single point of the defect in the perfect supercell, on a finer mesh, in our DFT code (216 atoms): 26 s on one H100.", "r²SCAN single point of the defect in the perfect supercell, with a search for lower electronic states, in our DFT code (216 atoms): 28 s on one H100.", "r²SCAN single point of the host alone in the perfect supercell, with a search for lower electronic states, in our DFT code (216 atoms): 1,299 s on 8 vCPUs (AMD EPYC).", "RPBE single point of the defect in the perfect supercell, with a search for lower electronic states, in our DFT code (216 atoms): 19 s on one H100.", "RPBE single point of the host alone in the perfect supercell, with a search for lower electronic states, in our DFT code (216 atoms): 767 s on 8 vCPUs (AMD EPYC)."]}